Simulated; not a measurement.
{"series": "Diffusion of S along interfaces of Mo (bcc)", "what_changes": "the liner or cap", "about": "These values are gathered from the members' own records, and the series may have further members that aren't given here. A pair of members is compared in the methods that have both. The methods disagree on it if two put it in opposite orders, each by more than any stated margin, and it's otherwise too close to tell if one is within that margin. Signs are counted likewise. A percentage is null where the mean size is within the margin. Agreement between methods doesn't show that they're right.", "quantities": [{"quantity": "activation energy in the easiest direction, in eV", "methods_and_checks": ["r²SCAN forms and saddles in the DFT code, from a learned potential's search, with the other methods as single points on those structures, scaled to their own lattices. They're at 0 K, with one defect in a small periodic cell. Each activation energy counts from the lowest state in its own cell, so an interface that binds the mover can have a higher one than the crystal and still carry more. H, B, C, N and O were made to travel only as interstitials. Guests weren't tried inside the liner or cap. This sort missed its lab check, of activation energies along wires' interfaces. Differences between liners or caps were off by 0.39 eV, or 128% of their measured size. Real liners and caps are often amorphous, and ours are crystals."], "members": [{"member": "coincidence interface of Mo(001) with TiN(001)", "r²SCAN": 1.96, "PBEsol": 1.85, "RPBE": 1.77}, {"member": "coincidence interface of Mo(110) with Si-terminated 3C-SiC(111)", "r²SCAN": 1.9, "PBEsol": 1.87, "RPBE": 1.82}, {"member": "coincidence interface of Mo(110) with Ta-terminated WC-type TaN(0001)", "r²SCAN": 3.02, "PBEsol": 3.17, "RPBE": 2.9}, {"member": "coincidence interface of Mo(110) with Ti-terminated TiN(111)", "r²SCAN": 2.45, "PBEsol": 2.48, "RPBE": 2.35}], "agreement": {"margin": 0.05, "all methods": {"on_each_member's_sign": {"agree": 4, "disagree": 0}, "on_each_pair's_order": {"agree": 5, "disagree": 0, "too_close_to_tell": 1}}, "PBEsol against r²SCAN": {"on_each_member's_sign": {"agree": 4, "disagree": 0}, "on_each_pair's_order": {"agree": 5, "disagree": 0, "too_close_to_tell": 1}, "mean_difference": 0.01, "mean_absolute_difference_as_percent_of_the_mean_size": 3.4, "mean_absolute_difference_in_changes_between_members_as_percent_of_their_mean_size": 21.8}, "RPBE against r²SCAN": {"on_each_member's_sign": {"agree": 4, "disagree": 0}, "on_each_pair's_order": {"agree": 5, "disagree": 0, "too_close_to_tell": 1}, "mean_difference": -0.122, "mean_absolute_difference_as_percent_of_the_mean_size": 5.3, "mean_absolute_difference_in_changes_between_members_as_percent_of_their_mean_size": 9.1}}}, {"quantity": "segregation energy of the lowest state, in eV (negative where it's bound)", "methods_and_checks": ["r²SCAN forms and saddles in the DFT code, from a learned potential's search, with the other methods as single points on those structures, scaled to their own lattices. They're at 0 K, with one defect in a small periodic cell. Each activation energy counts from the lowest state in its own cell, so an interface that binds the mover can have a higher one than the crystal and still carry more. H, B, C, N and O were made to travel only as interstitials. Guests weren't tried inside the liner or cap. This sort missed its lab check, of activation energies along wires' interfaces. Differences between liners or caps were off by 0.39 eV, or 128% of their measured size. Real liners and caps are often amorphous, and ours are crystals."], "members": [{"member": "coincidence interface of Mo(001) with TiN(001)", "r²SCAN": -2.79, "PBEsol": -2.38, "RPBE": -2.46}, {"member": "coincidence interface of Mo(110) with Si-terminated 3C-SiC(111)", "r²SCAN": -2.01, "PBEsol": -1.62, "RPBE": -1.78}, {"member": "coincidence interface of Mo(110) with Ta-terminated WC-type TaN(0001)", "r²SCAN": -0.79, "PBEsol": -0.67, "RPBE": -0.67}, {"member": "coincidence interface of Mo(110) with Ti-terminated TiN(111)", "r²SCAN": -1.47, "PBEsol": -1.18, "RPBE": -1.28}], "agreement": {"margin": 0.05, "all methods": {"on_each_member's_sign": {"agree": 4, "disagree": 0}, "on_each_pair's_order": {"agree": 6, "disagree": 0}}, "PBEsol against r²SCAN": {"on_each_member's_sign": {"agree": 4, "disagree": 0}, "on_each_pair's_order": {"agree": 6, "disagree": 0}, "mean_difference": 0.302, "mean_absolute_difference_as_percent_of_the_mean_size": 17.1, "mean_absolute_difference_in_changes_between_members_as_percent_of_their_mean_size": 14.8}, "RPBE against r²SCAN": {"on_each_member's_sign": {"agree": 4, "disagree": 0}, "on_each_pair's_order": {"agree": 6, "disagree": 0}, "mean_difference": 0.217, "mean_absolute_difference_as_percent_of_the_mean_size": 12.3, "mean_absolute_difference_in_changes_between_members_as_percent_of_their_mean_size": 10.2}}}, {"quantity": "activation energy in the easiest direction less the perfect crystal's, in eV", "methods_and_checks": ["r²SCAN forms and saddles in the DFT code, from a learned potential's search, with the other methods as single points on those structures, scaled to their own lattices. They're at 0 K, with one defect in a small periodic cell. Each activation energy counts from the lowest state in its own cell, so an interface that binds the mover can have a higher one than the crystal and still carry more. H, B, C, N and O were made to travel only as interstitials. Guests weren't tried inside the liner or cap. This sort missed its lab check, of activation energies along wires' interfaces. Differences between liners or caps were off by 0.39 eV, or 128% of their measured size. Real liners and caps are often amorphous, and ours are crystals."], "members": [{"member": "coincidence interface of Mo(001) with TiN(001)", "r²SCAN": -0.93, "PBEsol": -1.26, "RPBE": -0.97}, {"member": "coincidence interface of Mo(110) with Si-terminated 3C-SiC(111)", "r²SCAN": -1.0, "PBEsol": -1.24, "RPBE": -0.92}, {"member": "coincidence interface of Mo(110) with Ta-terminated WC-type TaN(0001)", "r²SCAN": 0.13, "PBEsol": 0.06, "RPBE": 0.16}, {"member": "coincidence interface of Mo(110) with Ti-terminated TiN(111)", "r²SCAN": -0.44, "PBEsol": -0.64, "RPBE": -0.39}], "agreement": {"margin": 0.05, "all methods": {"on_each_member's_sign": {"agree": 4, "disagree": 0}, "on_each_pair's_order": {"agree": 5, "disagree": 0, "too_close_to_tell": 1}}, "PBEsol against r²SCAN": {"on_each_member's_sign": {"agree": 4, "disagree": 0}, "on_each_pair's_order": {"agree": 5, "disagree": 0, "too_close_to_tell": 1}, "mean_difference": -0.21, "mean_absolute_difference_as_percent_of_the_mean_size": 33.6, "mean_absolute_difference_in_changes_between_members_as_percent_of_their_mean_size": 21.1}, "RPBE against r²SCAN": {"on_each_member's_sign": {"agree": 4, "disagree": 0}, "on_each_pair's_order": {"agree": 5, "disagree": 0, "too_close_to_tell": 1}, "mean_difference": 0.03, "mean_absolute_difference_as_percent_of_the_mean_size": 8.0, "mean_absolute_difference_in_changes_between_members_as_percent_of_their_mean_size": 9.8}}}, {"quantity": "activation energy of that mover's dilute flux in the easiest direction less the perfect crystal's, in eV (with the segregation energy counted)", "methods_and_checks": ["r²SCAN forms and saddles in the DFT code, from a learned potential's search, with the other methods as single points on those structures, scaled to their own lattices. They're at 0 K, with one defect in a small periodic cell. Each activation energy counts from the lowest state in its own cell, so an interface that binds the mover can have a higher one than the crystal and still carry more. H, B, C, N and O were made to travel only as interstitials. Guests weren't tried inside the liner or cap. This sort missed its lab check, of activation energies along wires' interfaces. Differences between liners or caps were off by 0.39 eV, or 128% of their measured size. Real liners and caps are often amorphous, and ours are crystals."], "members": [{"member": "coincidence interface of Mo(001) with TiN(001)", "r²SCAN": -3.72, "PBEsol": -3.65, "RPBE": -3.43}, {"member": "coincidence interface of Mo(110) with Si-terminated 3C-SiC(111)", "r²SCAN": -3.01, "PBEsol": -2.86, "RPBE": -2.71}, {"member": "coincidence interface of Mo(110) with Ta-terminated WC-type TaN(0001)", "r²SCAN": -0.67, "PBEsol": -0.61, "RPBE": -0.51}, {"member": "coincidence interface of Mo(110) with Ti-terminated TiN(111)", "r²SCAN": -1.91, "PBEsol": -1.82, "RPBE": -1.68}], "agreement": {"margin": 0.05, "all methods": {"on_each_member's_sign": {"agree": 4, "disagree": 0}, "on_each_pair's_order": {"agree": 6, "disagree": 0}}, "PBEsol against r²SCAN": {"on_each_member's_sign": {"agree": 4, "disagree": 0}, "on_each_pair's_order": {"agree": 6, "disagree": 0}, "mean_difference": 0.0925, "mean_absolute_difference_as_percent_of_the_mean_size": 4.0, "mean_absolute_difference_in_changes_between_members_as_percent_of_their_mean_size": 2.8}, "RPBE against r²SCAN": {"on_each_member's_sign": {"agree": 4, "disagree": 0}, "on_each_pair's_order": {"agree": 6, "disagree": 0}, "mean_difference": 0.245, "mean_absolute_difference_as_percent_of_the_mean_size": 10.5, "mean_absolute_difference_in_changes_between_members_as_percent_of_their_mean_size": 4.7}}}]}